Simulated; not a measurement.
{"formula": "FrRbTl2Cl8", "space_group": "I-4", "property": "effective masses", "method": {"name": "r²SCAN+rVV10 without spin–orbit coupling or phonons, as the bare bands' conductivity masses, averaged over each edge's carriers at 300 K", "program": "The DFT code and BoltzTraP2 26.3.1"}, "notes": ["A carrier's mass is the harmonic mean over directions.", "The distance to the next band is the least at one k-point, among the states within 0.1 eV of the edge.", "Spin–orbit coupling on its heavy atoms can change the masses markedly.", "Spin–orbit coupling splits a degenerate valence top, and can make the holes' density-of-states mass lighter.", "The remaining notes are on the crystal's structure and ground state.", "Nearly all the compounds of Fr from which the hull is built are copies of like elements' compounds, so a missing competing phase is likelier than usual.", "The gap of a halide in r²SCAN+rVV10 is typically 25 to 35% too narrow, by our tests."], "caution": "Some of these results are doubtful; see the notes after them.", "values": {"electron_mass_mₑ": 0.86, "electron_masses_by_direction_mₑ": {"in the ab plane": 0.82, "along c": 0.93}, "electron_density_of_states_mass_mₑ": 0.8, "effective_density_of_conduction_states_at_300_K_per_cm3": 1.8e+19, "conduction_bottom_at": "Γ", "distance_to_the_next_conduction_band_eV": 0.54, "hole_mass_mₑ": 16, "hole_masses_by_direction_mₑ": {"in the ab plane": 13, "along c": 30}, "hole_density_of_states_mass_mₑ": 22, "effective_density_of_valence_states_at_300_K_per_cm3": 2.5e+21, "valence_top_at": "Γ", "distance_to_the_next_valence_band_eV": 0.0}, "structure": {"cell": {"a": 7.273, "c": 15.522}, "sites": [["Fr", "2a", 0, 0, 0], ["Rb", "2c", 0, 0.5, 0.25], ["Tl", "2b", 0, 0, 0.5], ["Tl", "2d", 0, 0.5, 0.75], ["Cl", "8g", 0.1529, 0.232, 0.41], ["Cl", "8g", 0.1767, 0.7241, 0.8344]], "relaxed_in": "r²SCAN+rVV10", "starting_structure": "a guess, made by putting other elements into another crystal's structure, with its cell estimated from like compounds, by learned potentials and a fit to DFT's volumes"}, "ground_state": {"method": "r²SCAN+rVV10", "program": "dft", "energy_above_hull_meV_per_atom": 42, "magnetic_order": "none"}, "notes_on_the_results": {"notes": ["Three bands meet at the valence top, to within 5 meV."], "on_the_method": {"known_error": "We have no test on bands as narrow as its holes', whose masses depend strongly on the functional, and whose real carriers often hop as small polarons, while in our tests the electrons' masses of 12 semiconductors were 8% off HSE06's."}}, "run_times": {"this_property": ["r²SCAN+rVV10 single point with band energies, 2 runs (12 atoms, 32 k-points): 94 s (bands at 1 k-point) and 1.9 min (bands at 24 k-points) on 4 vCPUs (Intel Xeon).", "r²SCAN+rVV10 single point with band energies, 4 runs (12 atoms, 32 k-points): from 52 s (bands at 111 k-points) to 1.9 min (bands at 320 k-points) on 16 vCPUs (Intel Xeon), summing to 5.3 min.", "BoltzTraP2, band interpolation and Boltzmann transport (12 atoms, 11 bands, 261 irreducible k-points): 6 s on 4 vCPUs (AMD EPYC).", "Together these used 99 vCPU-minutes."]}}